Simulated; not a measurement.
{"series": "Diffusion of B along interfaces of Cu (fcc)", "what_changes": "the liner or cap", "about": "These values are gathered from the members' own records, and the series may have further members that aren't given here. A pair of members is compared in the methods that have both. The methods disagree on it if two put it in opposite orders, each by more than any stated margin, and it's otherwise too close to tell if one is within that margin. Signs are counted likewise. A percentage is null where the mean size is within the margin. Agreement between methods doesn't show that they're right.", "quantities": [{"quantity": "activation energy in the easiest direction, in eV", "methods_and_checks": ["r²SCAN forms and saddles in the DFT code, from a learned potential's search, with the other methods as single points on those structures, scaled to their own lattices. They're at 0 K, with one defect in a small periodic cell. Each activation energy counts from the lowest state in its own cell, so an interface that binds the mover can have a higher one than the crystal and still carry more. H, B, C, N and O were made to travel only as interstitials. Guests weren't tried inside the liner or cap. This sort missed its lab check, of activation energies along wires' interfaces. Differences between liners or caps were off by 0.39 eV, or 128% of their measured size. Real liners and caps are often amorphous, and ours are crystals."], "members": [{"member": "coincidence interface of Cu(111) with N-terminated TiN(111)", "r²SCAN": 1.3, "PBEsol": 1.43, "RPBE": 0.88}, {"member": "coincidence interface of Cu(111) with N-terminated WC-type TaN(0001)", "r²SCAN": 1.58, "PBEsol": 1.5, "RPBE": 1.09}, {"member": "coincidence interface of Cu(111) with Ru(0001)", "note": "For B as an interstitial, at the interface: at its highest point in either direction the two sides have sheared by 0.4 Å, which one defect couldn't do to a wide interface, so that barrier may depend on the cell's width.", "r²SCAN": 0.81, "PBEsol": 0.8, "RPBE": 0.78}, {"member": "coincidence interface of Cu(111) with Si-terminated 3C-SiC(111)", "r²SCAN": 1.4, "PBEsol": 1.43, "RPBE": 1.19}, {"member": "coincidence interface of Cu(111) with Ta-terminated WC-type TaN(0001)", "note": "For B as an interstitial, at the interface: at its highest point in either direction the two sides have sheared by 0.4 Å, which one defect couldn't do to a wide interface, so that barrier may depend on the cell's width. For B as an interstitial, at the interface: its highest hop along [-101] moves 7 atoms at once, by 8.6 Å in all, in a cell only 8.8 Å wide, so its barrier may depend on that width.", "r²SCAN": 0.45, "PBEsol": 0.44, "RPBE": 0.29}, {"member": "coincidence interface of Cu(111) with Ti-terminated TiN(111)", "note": "For B as an interstitial, at the interface: at its highest point in either direction the two sides have sheared by 0.4 Å, which one defect couldn't do to a wide interface, so that barrier may depend on the cell's width.", "r²SCAN": 0.82, "PBEsol": 0.75, "RPBE": 0.63}, {"member": "coincidence interface of Cu(111) with bcc Ta(110)", "note": "For B as an interstitial, at the interface: at its highest point in either direction the two sides have sheared by 0.5 Å, which one defect couldn't do to a wide interface, so that barrier may depend on the cell's width.", "r²SCAN": 1.45, "PBEsol": 1.39, "RPBE": 1.29}, {"member": "coincidence interface of Cu(111) with β-Si3N4(0001)", "note": "For B as an interstitial, at the interface: its route along [-101] passes a form with an atom on another element's site, and such routes weren't sought systematically.", "r²SCAN": 1.17, "PBEsol": 1.2, "RPBE": 0.99}], "agreement": {"margin": 0.05, "all methods": {"on_each_member's_sign": {"agree": 8, "disagree": 0}, "on_each_pair's_order": {"agree": 21, "disagree": 3, "too_close_to_tell": 4}}, "PBEsol against r²SCAN": {"on_each_member's_sign": {"agree": 8, "disagree": 0}, "on_each_pair's_order": {"agree": 24, "disagree": 0, "too_close_to_tell": 4}, "mean_difference": -0.005, "mean_absolute_difference_as_percent_of_the_mean_size": 4.7, "mean_absolute_difference_in_changes_between_members_as_percent_of_their_mean_size": 17.3}, "RPBE against r²SCAN": {"on_each_member's_sign": {"agree": 8, "disagree": 0}, "on_each_pair's_order": {"agree": 23, "disagree": 3, "too_close_to_tell": 2}, "mean_difference": -0.23, "mean_absolute_difference_as_percent_of_the_mean_size": 20.5, "mean_absolute_difference_in_changes_between_members_as_percent_of_their_mean_size": 36.1}}}, {"quantity": "segregation energy of the lowest state, in eV (negative where it's bound)", "methods_and_checks": ["r²SCAN forms and saddles in the DFT code, from a learned potential's search, with the other methods as single points on those structures, scaled to their own lattices. They're at 0 K, with one defect in a small periodic cell. Each activation energy counts from the lowest state in its own cell, so an interface that binds the mover can have a higher one than the crystal and still carry more. H, B, C, N and O were made to travel only as interstitials. Guests weren't tried inside the liner or cap. This sort missed its lab check, of activation energies along wires' interfaces. Differences between liners or caps were off by 0.39 eV, or 128% of their measured size. Real liners and caps are often amorphous, and ours are crystals."], "members": [{"member": "coincidence interface of Cu(111) with N-terminated TiN(111)", "r²SCAN": -1.48, "PBEsol": -1.76, "RPBE": -1.47}, {"member": "coincidence interface of Cu(111) with N-terminated WC-type TaN(0001)", "r²SCAN": -1.67, "PBEsol": -1.54, "RPBE": -1.35}, {"member": "coincidence interface of Cu(111) with Ru(0001)", "note": "For B as an interstitial, at the interface: at its highest point in either direction the two sides have sheared by 0.4 Å, which one defect couldn't do to a wide interface, so that barrier may depend on the cell's width.", "r²SCAN": -1.69, "PBEsol": -1.62, "RPBE": -1.74}, {"member": "coincidence interface of Cu(111) with Si-terminated 3C-SiC(111)", "r²SCAN": -0.99, "PBEsol": -1.01, "RPBE": -0.87}, {"member": "coincidence interface of Cu(111) with Ta-terminated WC-type TaN(0001)", "note": "For B as an interstitial, at the interface: at its highest point in either direction the two sides have sheared by 0.4 Å, which one defect couldn't do to a wide interface, so that barrier may depend on the cell's width. For B as an interstitial, at the interface: its highest hop along [-101] moves 7 atoms at once, by 8.6 Å in all, in a cell only 8.8 Å wide, so its barrier may depend on that width.", "r²SCAN": -1.47, "PBEsol": -1.41, "RPBE": -1.43}, {"member": "coincidence interface of Cu(111) with Ti-terminated TiN(111)", "note": "For B as an interstitial, at the interface: at its highest point in either direction the two sides have sheared by 0.4 Å, which one defect couldn't do to a wide interface, so that barrier may depend on the cell's width.", "r²SCAN": -1.38, "PBEsol": -1.29, "RPBE": -1.25}, {"member": "coincidence interface of Cu(111) with bcc Ta(110)", "note": "For B as an interstitial, at the interface: at its highest point in either direction the two sides have sheared by 0.5 Å, which one defect couldn't do to a wide interface, so that barrier may depend on the cell's width.", "r²SCAN": -1.87, "PBEsol": -1.79, "RPBE": -1.84}, {"member": "coincidence interface of Cu(111) with β-Si3N4(0001)", "note": "For B as an interstitial, at the interface: its route along [-101] passes a form with an atom on another element's site, and such routes weren't sought systematically.", "r²SCAN": -1.01, "PBEsol": -1.0, "RPBE": -0.89}], "agreement": {"margin": 0.05, "all methods": {"on_each_member's_sign": {"agree": 8, "disagree": 0}, "on_each_pair's_order": {"agree": 21, "disagree": 3, "too_close_to_tell": 4}}, "PBEsol against r²SCAN": {"on_each_member's_sign": {"agree": 8, "disagree": 0}, "on_each_pair's_order": {"agree": 22, "disagree": 2, "too_close_to_tell": 4}, "mean_difference": 0.0175, "mean_absolute_difference_as_percent_of_the_mean_size": 6.4, "mean_absolute_difference_in_changes_between_members_as_percent_of_their_mean_size": 34.9}, "RPBE against r²SCAN": {"on_each_member's_sign": {"agree": 8, "disagree": 0}, "on_each_pair's_order": {"agree": 23, "disagree": 2, "too_close_to_tell": 3}, "mean_difference": 0.09, "mean_absolute_difference_as_percent_of_the_mean_size": 7.1, "mean_absolute_difference_in_changes_between_members_as_percent_of_their_mean_size": 33.9}}}, {"quantity": "activation energy in the easiest direction less the perfect crystal's, in eV", "methods_and_checks": ["r²SCAN forms and saddles in the DFT code, from a learned potential's search, with the other methods as single points on those structures, scaled to their own lattices. They're at 0 K, with one defect in a small periodic cell. Each activation energy counts from the lowest state in its own cell, so an interface that binds the mover can have a higher one than the crystal and still carry more. H, B, C, N and O were made to travel only as interstitials. Guests weren't tried inside the liner or cap. This sort missed its lab check, of activation energies along wires' interfaces. Differences between liners or caps were off by 0.39 eV, or 128% of their measured size. Real liners and caps are often amorphous, and ours are crystals."], "members": [{"member": "coincidence interface of Cu(111) with N-terminated TiN(111)", "r²SCAN": 0.34, "PBEsol": 0.45, "RPBE": 0.0}, {"member": "coincidence interface of Cu(111) with N-terminated WC-type TaN(0001)", "r²SCAN": 0.63, "PBEsol": 0.52, "RPBE": 0.21}, {"member": "coincidence interface of Cu(111) with Ru(0001)", "note": "For B as an interstitial, at the interface: at its highest point in either direction the two sides have sheared by 0.4 Å, which one defect couldn't do to a wide interface, so that barrier may depend on the cell's width.", "r²SCAN": -0.14, "PBEsol": -0.18, "RPBE": -0.1}, {"member": "coincidence interface of Cu(111) with Si-terminated 3C-SiC(111)", "r²SCAN": 0.45, "PBEsol": 0.45, "RPBE": 0.31}, {"member": "coincidence interface of Cu(111) with Ta-terminated WC-type TaN(0001)", "note": "For B as an interstitial, at the interface: at its highest point in either direction the two sides have sheared by 0.4 Å, which one defect couldn't do to a wide interface, so that barrier may depend on the cell's width. For B as an interstitial, at the interface: its highest hop along [-101] moves 7 atoms at once, by 8.6 Å in all, in a cell only 8.8 Å wide, so its barrier may depend on that width.", "r²SCAN": -0.51, "PBEsol": -0.54, "RPBE": -0.59}, {"member": "coincidence interface of Cu(111) with Ti-terminated TiN(111)", "note": "For B as an interstitial, at the interface: at its highest point in either direction the two sides have sheared by 0.4 Å, which one defect couldn't do to a wide interface, so that barrier may depend on the cell's width.", "r²SCAN": -0.14, "PBEsol": -0.23, "RPBE": -0.25}, {"member": "coincidence interface of Cu(111) with bcc Ta(110)", "note": "For B as an interstitial, at the interface: at its highest point in either direction the two sides have sheared by 0.5 Å, which one defect couldn't do to a wide interface, so that barrier may depend on the cell's width.", "r²SCAN": 0.49, "PBEsol": 0.42, "RPBE": 0.41}, {"member": "coincidence interface of Cu(111) with β-Si3N4(0001)", "note": "For B as an interstitial, at the interface: its route along [-101] passes a form with an atom on another element's site, and such routes weren't sought systematically.", "r²SCAN": 0.21, "PBEsol": 0.23, "RPBE": 0.11}], "agreement": {"margin": 0.05, "all methods": {"on_each_member's_sign": {"agree": 7, "disagree": 0, "too_close_to_tell": 1}, "on_each_pair's_order": {"agree": 21, "disagree": 3, "too_close_to_tell": 4}}, "PBEsol against r²SCAN": {"on_each_member's_sign": {"agree": 8, "disagree": 0}, "on_each_pair's_order": {"agree": 24, "disagree": 0, "too_close_to_tell": 4}, "mean_difference": -0.0262, "mean_absolute_difference_as_percent_of_the_mean_size": 16.2, "mean_absolute_difference_in_changes_between_members_as_percent_of_their_mean_size": 17.7}, "RPBE against r²SCAN": {"on_each_member's_sign": {"agree": 7, "disagree": 0, "too_close_to_tell": 1}, "on_each_pair's_order": {"agree": 23, "disagree": 3, "too_close_to_tell": 2}, "mean_difference": -0.154, "mean_absolute_difference_as_percent_of_the_mean_size": 45.0, "mean_absolute_difference_in_changes_between_members_as_percent_of_their_mean_size": 36.1}}}, {"quantity": "activation energy of that mover's dilute flux in the easiest direction less the perfect crystal's, in eV (with the segregation energy counted)", "methods_and_checks": ["r²SCAN forms and saddles in the DFT code, from a learned potential's search, with the other methods as single points on those structures, scaled to their own lattices. They're at 0 K, with one defect in a small periodic cell. Each activation energy counts from the lowest state in its own cell, so an interface that binds the mover can have a higher one than the crystal and still carry more. H, B, C, N and O were made to travel only as interstitials. Guests weren't tried inside the liner or cap. This sort missed its lab check, of activation energies along wires' interfaces. Differences between liners or caps were off by 0.39 eV, or 128% of their measured size. Real liners and caps are often amorphous, and ours are crystals."], "members": [{"member": "coincidence interface of Cu(111) with N-terminated TiN(111)", "r²SCAN": -1.14, "PBEsol": -1.31, "RPBE": -1.47}, {"member": "coincidence interface of Cu(111) with N-terminated WC-type TaN(0001)", "r²SCAN": -1.04, "PBEsol": -1.02, "RPBE": -1.14}, {"member": "coincidence interface of Cu(111) with Ru(0001)", "note": "For B as an interstitial, at the interface: at its highest point in either direction the two sides have sheared by 0.4 Å, which one defect couldn't do to a wide interface, so that barrier may depend on the cell's width.", "r²SCAN": -1.83, "PBEsol": -1.8, "RPBE": -1.84}, {"member": "coincidence interface of Cu(111) with Si-terminated 3C-SiC(111)", "r²SCAN": -0.55, "PBEsol": -0.56, "RPBE": -0.56}, {"member": "coincidence interface of Cu(111) with Ta-terminated WC-type TaN(0001)", "note": "For B as an interstitial, at the interface: at its highest point in either direction the two sides have sheared by 0.4 Å, which one defect couldn't do to a wide interface, so that barrier may depend on the cell's width. For B as an interstitial, at the interface: its highest hop along [-101] moves 7 atoms at once, by 8.6 Å in all, in a cell only 8.8 Å wide, so its barrier may depend on that width.", "r²SCAN": -1.98, "PBEsol": -1.95, "RPBE": -2.02}, {"member": "coincidence interface of Cu(111) with Ti-terminated TiN(111)", "note": "For B as an interstitial, at the interface: at its highest point in either direction the two sides have sheared by 0.4 Å, which one defect couldn't do to a wide interface, so that barrier may depend on the cell's width.", "r²SCAN": -1.51, "PBEsol": -1.52, "RPBE": -1.5}, {"member": "coincidence interface of Cu(111) with bcc Ta(110)", "note": "For B as an interstitial, at the interface: at its highest point in either direction the two sides have sheared by 0.5 Å, which one defect couldn't do to a wide interface, so that barrier may depend on the cell's width.", "r²SCAN": -1.38, "PBEsol": -1.38, "RPBE": -1.43}, {"member": "coincidence interface of Cu(111) with β-Si3N4(0001)", "note": "For B as an interstitial, at the interface: its route along [-101] passes a form with an atom on another element's site, and such routes weren't sought systematically.", "r²SCAN": -0.8, "PBEsol": -0.77, "RPBE": -0.78}], "agreement": {"margin": 0.05, "all methods": {"on_each_member's_sign": {"agree": 8, "disagree": 0}, "on_each_pair's_order": {"agree": 26, "disagree": 0, "too_close_to_tell": 2}}, "PBEsol against r²SCAN": {"on_each_member's_sign": {"agree": 8, "disagree": 0}, "on_each_pair's_order": {"agree": 28, "disagree": 0}, "mean_difference": -0.01, "mean_absolute_difference_as_percent_of_the_mean_size": 2.9, "mean_absolute_difference_in_changes_between_members_as_percent_of_their_mean_size": 10.4}, "RPBE against r²SCAN": {"on_each_member's_sign": {"agree": 8, "disagree": 0}, "on_each_pair's_order": {"agree": 26, "disagree": 0, "too_close_to_tell": 2}, "mean_difference": -0.0638, "mean_absolute_difference_as_percent_of_the_mean_size": 5.6, "mean_absolute_difference_in_changes_between_members_as_percent_of_their_mean_size": 18.7}}}]}